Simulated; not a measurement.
{"property": "local vibrational modes of a defect", "host": "β-Ga₂O₃", "formula": "Ga2O3", "defect": "Si on a site of Ga paired with Zn on a site of Ga", "symbol": "Si_Ga–Zn_Ga", "charge": "+1", "space_group_of_the_host": "C2/m", "series": ["Local modes of Si on a site of Ga paired with another defect, in β-Ga₂O₃", "Local modes of Si_Ga–Zn_Ga in β-Ga₂O₃, by charge", "Local modes of Si_Ga–Zn_Ga(+1) across hosts"], "method": "Every value is calculated by DFT, and not measured, in the plane-wave PAW program VASP 6.6.1, and is in the meta-GGA r²SCAN unless it's under another method's name. The cell has 80 sites, on the lattice of r²SCAN in our DFT code, with one mean-value k-point, a cutoff of 500 eV and the PAW files Ga_d_GW, O_GW_new, Si and Zn_GW. Its charge has a uniform background, and its forces no correction for that. Each run began with a rough one in PBEsol, from neutral atoms, whose mismatch in charge can set off a BRMIX warning there. The form and spin that it starts from were the lowest at this charge in HSE06, in a search of many sites, shapes and spins in our DFT code, on an earlier build, in which this charge is stable for some Fermi levels. That leaves out states whose carrier spreads into the host's bands. Such a search misses a lower form in about 4% of cases. r²SCAN relaxed that start, and moved the light atom (Si#1) by ±0.02 Å along three axes. The other force constants began as the perfect supercell's in r²SCAN, with guessed springs for new bonds. Those that a local mode needs were then calculated, by further moves along it, until at least 95% of it lay along calculated moves. That analysis is by our own code. To compare methods, the screened hybrid HSE06 and the GGAs PBEsol and RPBE were each set to relax the defect in that cell, and to move it there along the highest of those modes, up to three (only the highest of a degenerate set), allowing for a small change in their shape. All keep that one lattice. Each method's own would change its values. There is no dispersion term, spin–orbit coupling, temperature or zero-point expansion of the lattice.", "lab_check": "For modes of heavier atoms, r²SCAN passed a check against 45 measured lines in semiconductors, with none in an oxide. It found no mode for one. Its harmonic values of the rest were 2.0% off on average and 9% at worst, and its changes between defects in one host were 8% off, with the right sign in 269 of the 270 that were over 3%. HSE06 was about 2% off, and PBEsol and RPBE 3 to 4% too low. Over both H and heavier atoms, 45 isotope shifts were 4.6% off. Most of the measured lines were read in abstracts, reviews and tables, and no mode in a gap of the host's bands was among them.", "known_error": "In 95 defects in oxides, nitrides and other crystals with wide gaps, a cell of about twice this size changed local modes by 0.5% on average and 2.6% at most, but for one that relaxed otherwise. A 2×2×2 k-mesh changed those of about 120 defects by 0.2% on average and 3% at most. Harder PAW files at 950 eV changed 115 defects' modes by 0.5% on average and 7% at most. Moving every atom changed three defects' by at most 0.2%. A mode near a band's edge can count as local in one cell and not in another, and one can be missed if it's weakly localised, above all in a gap, or if it lies mostly on a displaced neighbour. Under 1,000 cm⁻¹ HSE06's values, which come from its forces, are now and then rough. ", "definitions": "A local mode here lies outside the perfect crystal's phonon bands (over 1% above their top, or in a gap and 2.5% clear of them), and has at least 30% of its kinetic energy on the light atoms and their neighbours. The defect's other atoms may have modes of their own, which are given apart, and only where they were calculated and lie over 2% above the bands. The point group is that of the atoms within about 3 Å of the defect, to 0.05 Å. Modes that it makes degenerate are given as one, at their mean, since the cell's shape and its k-points can split them, and can lower the point group too. Wavenumbers are harmonic unless they're called anharmonic, and are for each element's commonest isotope. Whether a mode shows in infrared absorption or Raman scattering isn't calculated. A light atom's force constants and own wavenumbers are with every other atom held, along its three principal axes, and aren't lines of a spectrum. Its quartiles are those of the wavenumbers among which its kinetic energy along that axis is shared once all atoms move. Inside the host's bands these are rough, since they rest mostly on the perfect crystal's force constants, and are no sharp lines. A small v is a vacancy.", "structure_in_r²SCAN": {"shape": "One Si lies on a 4-fold site of Ga, with 4 O at 1.62 to 1.67 Å. One Zn lies on a 4-fold site of Ga, with 4 O at 1.88 to 1.98 Å. Those two atoms are 2.98 Å apart.", "point_group": "C1", "atoms_Å": {"Si#1": "0.000 0.000 0.000", "O#2": "0.925 -1.307 0.274", "O#3": "-0.459 0.005 -1.588", "O#4": "0.888 1.379 0.248", "O#5": "-1.237 0.023 1.115", "Zn#6": "-0.099 -2.974 -0.004", "O#7": "0.950 -4.572 0.461", "O#8": "0.422 -4.587 2.891"}, "largest_force_left_eV/Å": 0.005}, "electrons_in_r²SCAN": {"net_spin_μB": 1, "moments_in_the_atoms'_spheres_μB": {"O#7": 0.49, "O#8": 0.23}, "least_gap_within_one_spin_at_the_k_point_eV": 0.33, "energies_of_other_net_spins_above_it_unrelaxed_eV": {"3 μB": 3.94}}, "top_of_the_host's_phonon_bands_in_r²SCAN": "809 cm⁻¹, from the force constants of a perfect cell of 170 sites. Those lack the long-range field of the longest longitudinal optical waves, which may lie higher, or in a gap. Without that field a gap among the optical bands can also close, and a mode in it then isn't listed.", "local_modes": [{"r²SCAN_wavenumber_cm⁻¹": 929, "degeneracy": 1, "lies": "15% above the host's phonon bands", "motion": "It mainly stretches O#2–Si#1.", "shares_of_its_kinetic_energy": {"O#2": 0.56, "Si#1": 0.39}, "moves_for_a_longest_of_1": {"Si#1": "-0.31 0.53 -0.13", "O#2": "0.60 -0.78 0.17", "O#3": "0.04 -0.02 0.10", "O#4": "-0.05 -0.16 -0.01"}, "changes_of_bonds_with_those_moves": {"Si#1–O#2": 1.63, "Si#1–O#3": -0.33, "Si#1–O#4": -0.42, "Si#1–O#5": -0.17}, "isotopes_in_r²SCAN": [{"change": "³⁰Si in place of ²⁸Si at Si#1", "wavenumber_cm⁻¹": 917, "shift_cm⁻¹": -11.9}, {"change": "¹⁸O in place of ¹⁶O at O#2", "wavenumber_cm⁻¹": 902, "shift_cm⁻¹": -26.9}], "by_method_cm⁻¹": {"r²SCAN": 929, "HSE06": 940, "PBEsol": 898, "RPBE": 909}, "methods'_range_as_%_of_their_mean": 4.6}, {"r²SCAN_wavenumber_cm⁻¹": 873, "degeneracy": 1, "lies": "8% above the host's phonon bands", "motion": "It mainly stretches O#3–Si#1.", "shares_of_its_kinetic_energy": {"O#3": 0.41, "Si#1": 0.35, "O#5": 0.08, "O#4": 0.03}, "moves_for_a_longest_of_1": {"Si#1": "0.01 0.16 0.69", "O#2": "0.05 -0.08 0.00", "O#3": "-0.24 0.01 -0.97", "O#4": "-0.09 -0.23 -0.05", "O#5": "0.32 -0.02 -0.29"}, "changes_of_bonds_with_those_moves": {"Si#1–O#3": 1.66, "Si#1–O#4": -0.49, "Si#1–O#5": -0.89}, "isotopes_in_r²SCAN": [{"change": "³⁰Si in place of ²⁸Si at Si#1", "wavenumber_cm⁻¹": 863, "shift_cm⁻¹": -10.0}, {"change": "¹⁸O in place of ¹⁶O at O#3", "wavenumber_cm⁻¹": 860, "shift_cm⁻¹": -13.7}], "by_method_cm⁻¹": {"r²SCAN": 873, "HSE06": 884, "PBEsol": 846, "RPBE": 860}, "methods'_range_as_%_of_their_mean": 4.3}, {"r²SCAN_wavenumber_cm⁻¹": 858, "degeneracy": 1, "lies": "6% above the host's phonon bands", "motion": "It mainly stretches O#4–Si#1.", "shares_of_its_kinetic_energy": {"O#4": 0.52, "Si#1": 0.28, "O#2": 0.04, "O#5": 0.03}, "moves_for_a_longest_of_1": {"Si#1": "-0.44 -0.34 0.05", "O#2": "0.19 -0.18 0.04", "O#3": "-0.01 0.02 -0.12", "O#4": "0.44 0.89 0.12", "O#5": "0.20 0.02 -0.15"}, "changes_of_bonds_with_those_moves": {"Si#1–O#2": 0.23, "Si#1–O#4": 1.5, "Si#1–O#5": -0.61}, "isotopes_in_r²SCAN": [{"change": "³⁰Si in place of ²⁸Si at Si#1", "wavenumber_cm⁻¹": 850, "shift_cm⁻¹": -7.8}, {"change": "¹⁸O in place of ¹⁶O at O#4", "wavenumber_cm⁻¹": 837, "shift_cm⁻¹": -20.3}], "by_method_cm⁻¹": {"r²SCAN": 858, "HSE06": 873, "PBEsol": 831, "RPBE": 842}, "methods'_range_as_%_of_their_mean": 4.9}, {"r²SCAN_wavenumber_cm⁻¹": 820, "degeneracy": 1, "lies": "1% above the host's phonon bands, but so near them that the longest longitudinal optical waves, which the cell lacks, may reach it", "motion": "It's mostly a motion of other atoms, with under a tenth of its kinetic energy on Si#1.", "shares_of_its_kinetic_energy": {"O#5": 0.43, "O#3": 0.2, "O#4": 0.1, "Si#1": 0.07, "O#2": 0.07}, "moves_for_a_longest_of_1": {"Si#1": "0.29 -0.04 -0.06", "O#2": "0.21 -0.32 0.05", "O#3": "-0.18 0.02 -0.65", "O#4": "0.15 0.45 0.04", "O#5": "-0.81 0.03 0.59"}, "changes_of_bonds_with_those_moves": {"Si#1–O#2": 0.2, "Si#1–O#3": 0.7, "Si#1–O#4": 0.35, "Si#1–O#5": 1.25}, "isotopes_in_r²SCAN": [{"change": "³⁰Si in place of ²⁸Si at Si#1", "wavenumber_cm⁻¹": 818, "shift_cm⁻¹": -2.1}, {"change": "¹⁸O in place of ¹⁶O at O#5", "no_value": "It then mixes with other modes, or no longer counts as local."}]}], "light_atoms_in_r²SCAN": [{"atom": "Si#1", "neighbours_Å": {"O#2": 1.625, "O#3": 1.653, "O#4": 1.659, "O#5": 1.665}, "principal_axes": [{"axis": "0.38 -0.91 0.17", "force_constant_eV/Å²": 46.2, "own_wavenumber_cm⁻¹": 670, "quartiles_cm⁻¹": [360, 510, 930]}, {"axis": "-0.04 0.17 0.98", "force_constant_eV/Å²": 40.2, "own_wavenumber_cm⁻¹": 625, "quartiles_cm⁻¹": [330, 500, 870]}, {"axis": "0.92 0.38 -0.02", "force_constant_eV/Å²": 37.3, "own_wavenumber_cm⁻¹": 602, "quartiles_cm⁻¹": [300, 470, 860]}]}], "bonds_by_method_Å": {"mean from Si#1 to O#2, O#3, O#4 and O#5": {"r²SCAN": 1.65, "HSE06": 1.647, "PBEsol": 1.66, "RPBE": 1.657}}, "host_crystal": {"primitive_cell_Å": ["0.0000 3.0398 0.0000", "-1.3888 0.0000 5.6410", "6.1283 -1.5199 0.0022"], "supercell_matrices": {"80 sites": [[-1, 1, -1], [2, 0, -1], [-3, -1, -1]]}}, "run_times": ["r²SCAN relaxation, force constants and local modes, in VASP, in the small cell (80 atoms): 7,927 s on 16 vCPUs (Intel Xeon).", "HSE06 relaxation and displacements, in VASP, in the small cell (80 atoms): 10,669 s on 32 vCPUs (AMD EPYC).", "PBEsol relaxation and displacements, in VASP, in the small cell (80 atoms): 2,685 s on 16 vCPUs (Intel Xeon).", "RPBE relaxation and displacements, in VASP, in the small cell (80 atoms): 2,060 s on 16 vCPUs (Intel Xeon).", "r²SCAN single point at another spin, in VASP, in the small cell (80 atoms): 304 s on 16 vCPUs (AMD EPYC)."]}